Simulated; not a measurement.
{"material": "Pbca HfO₂(011) on C2/c Ta₂O₅(100)", "family": "junctions of semiconductors and insulators", "design": {"substrate": "Ta2O5", "film": "HfO2 Pbca", "fit": 1}, "method": "One abrupt interface between two stoichiometric slabs in vacuum, at 0 K, with the film strained to the substrate. Indices are on the axes of each space group's standard setting. Each crystal was relaxed beforehand in r²SCAN+rVV10 in VASP. The learned potential PET-MAD ranked its faces and endings, and with D3 chose the arrangement, and but for magnetic metals and some other magnets set the film's thinning and inner displacements and each slab's far face, which DFT holds as they are. r²SCAN+rVV10 in our DFT code (PAW, 480 eV, dipole correction) relaxed up to 6 Å on each side of the interface, and the same atoms of each slab alone, for up to three pairs of endings. The values are those of the pair with the highest work of separation less the cost of its two cuts, which is the potential's less what the bare slabs gain in DFT. Band edges are those of the unstrained bulk crystals in HSE06, plus any spin–orbit shift from r²SCAN in VASP, lined up by the atoms' potentials in each slab's middle, and followed to the interface along any field there.", "check_against_measurements": {"summary": "The valence offsets were compared with published measurements on 103 pairs, whatever face was measured, and the conduction offsets on 40, many of them derived from measured gaps. They were 0.91 and 0.93 eV off (root mean square). Half of the valence offsets were within 0.38 eV, but 19 missed by over 1 eV, and the worst by 3.9 eV. Sorted afterwards, those with a face that is said to be made neutral by a partly filled plane, or with a warning of a field, did no better than predicting no change, and those with a gap of over 6 eV were about 1.2 eV off. The work and the dipole are unchecked. About a fifth of the library was added after this comparison: most of its magnets, ordered alloys and semimetals, every crystal of over 24 atoms, and those with Pr, Nd or a noble gas.", "properties": {"valence offset": {"bar": "missed, with a mean error in a change of 0.92 eV, against a bar of 0.35 and 1.76 for predicting no change", "least_change_taken_as_resolved": "0.95 eV"}, "conduction offset": {"bar": "missed, with a mean error in a change of 0.70 eV, against a bar of 0.35 and 1.42 for predicting no change", "least_change_taken_as_resolved": "0.95 eV"}}}, "known_limit": "Our DFT code often warns that a k-mesh, which is shifted off Γ, lacks the crystal's symmetry. For 107 bulk crystals with that warning, the HSE06 gaps were within 0.1 eV of VASP's. Its effect on the slabs is untested.", "warnings": ["This is the B form of Ta₂O₅, which is made under pressure, and not the form of usual films.", "Nothing tests how far the two crystals would react in time, or whether this interface could be grown. Other faces, endings or oxygen contents can give very different values."], "substrate": {"formula": "Ta2O5", "space_group": "C2/c", "lattice_lengths_A": [12.798, 4.838, 5.511], "face": "(100)", "cells_in_the_ending": 1, "outer_planes_before_relaxing": "O₂, Ta₂ at 0.8 Å, O₂ at 1.2 Å, O₂ at 2.5 Å", "on_the_relaxed_bare_face": "each element's outermost atom lies at a depth of 0.0 Å for O and 0.8 Å for Ta", "hse06_gap_eV": 4.69, "r2scan_rvv10_gap_without_spin_orbit_coupling_eV": 3.68, "spin_orbit_coupling_included": true, "bare_ionisation_energy_eV": 8.86, "bare_electron_affinity_eV": 4.18}, "film": {"formula": "HfO2", "space_group": "Pbca", "lattice_lengths_A": [5.037, 9.968, 5.214], "face": "(011)", "cells_in_the_ending": 1, "outer_planes_before_relaxing": "HfO, HfO₂ at 0.4 Å, O₃ at 0.8 Å, HfO at 1.2 Å", "on_the_relaxed_bare_face": "each element's outermost atom lies at a depth of 0.0 Å for O and 0.7 Å for Hf", "note": "The lattice lengths are the unstrained crystal's, and the bare levels the strained film's.", "hse06_gap_eV": 6.01, "r2scan_rvv10_gap_without_spin_orbit_coupling_eV": 4.88, "spin_orbit_coupling_included": true, "bare_ionisation_energy_eV": 7.55, "bare_electron_affinity_eV": 1.54}, "fit": "1 cell of HfO₂(011) on 2 of Ta₂O₅(100), with [100] along [010], in 53.3 Å² and 180 atoms; the film is strained by −2.0% and −4.0% in the plane and +2.2% along its normal", "values": {"valence_offset_eV": 0.28, "conduction_offset_eV": 1.61, "work_of_separation_J_per_m2": 2.03, "shortest_distance_across_A": 2.04, "interface_dipole_eV": -1.03, "alignment": "staggered (type II), with the lower conduction edge in Ta₂O₅ and the higher valence edge in HfO₂"}, "standard_errors": {}, "definitions": {"valence_offset_eV": "The film's valence edge less the substrate's.", "conduction_offset_eV": "The film's conduction edge less the substrate's.", "work_of_separation_J_per_m2": "The energy to part the interface into two relaxed slabs, with the film still strained.", "shortest_distance_across_A": "The shortest distance between an atom of the substrate and one of the film.", "interface_dipole_eV": "How far joining raises the film's levels against the substrate's, from where a common vacuum level puts them."}, "search": ["the learned potential PET-MAD, with D3's dispersion, relaxed 32 placings, and has a work of separation of 1.96 J/m² for this one", "Ta₂O₅ ends, before relaxing and in one cell of its face, in O₂, Ta₂ at 0.8 Å, O₂ at 1.2 Å, O₂ at 2.5 Å", "HfO₂ ends, before relaxing and in one cell of its face, in HfO, HfO₂ at 0.4 Å, O₃ at 0.8 Å, HfO at 1.2 Å"], "other_endings": [], "bonding": "shortest distance across 2.04 Å (Hf–O, the film's atom first); contacts within 1.17 times their covalent radii and 0.7 Å of both atoms' shortest: Hf–O 9.4 per nm² at 2.04–2.47 Å, O–Ta 5.6 per nm² at 2.05–2.15 Å", "structure": {"cell_A": [[4.838, 0.0, 0.0], [0.0, 11.022, 0.0], [0.0, 0.0, 50.4]], "symbols": "O O Ta Ta O O O O O O Ta Ta O O O O Ta Ta O O O O O O Ta Ta O O O O Ta Ta O O O O O O Ta Ta O O O O Ta Ta O O O O O O Ta Ta O O O O Ta Ta O O O O O O Ta Ta O O O O Ta Ta O O O O O O Ta Ta O O Hf O Hf O O O O O O Hf O Hf Hf O Hf O O O O O O Hf O Hf Hf O Hf O O O O O O Hf O Hf Hf O Hf O O O O O O Hf O Hf Hf O Hf O O O O O O Hf O Hf Hf O Hf O O O O O O Hf O Hf Hf O Hf O O O O O O Hf O Hf Hf O Hf O O O O O O Hf O Hf", "substrate_atoms": 84, "positions_from_the_learned_potential_A": [[0.14, 5.14, 6.67], [4.69, 2.39, 6.67], [1.07, 3.65, 7.48], [3.75, 0.89, 7.48], [2.27, 2.12, 7.48], [2.56, 4.88, 7.48], [4.34, 0.99, 9.27], [0.49, 3.74, 9.27], [2.7, 2.86, 10.61], [2.14, 0.11, 10.61], [3.64, 1.34, 11.01], [1.2, 4.09, 11.01], [4.49, 5.05, 11.82], [0.35, 2.29, 11.82], [2.77, 1.22, 12.92], [2.07, 3.98, 12.92], [3.61, 4.94, 13.74], [1.23, 2.19, 13.74], [4.56, 3.41, 14.13], [0.27, 0.66, 14.13], [1.96, 2.55, 15.47], [2.88, 5.3, 15.47], [0.27, 4.44, 16.82], [4.56, 1.68, 16.82], [1.23, 2.91, 17.2], [3.61, 0.15, 17.2], [2.07, 1.12, 18.02], [2.77, 3.88, 18.02], [0.35, 2.81, 19.16], [4.5, 0.04, 19.11], [1.19, 1.01, 19.94], [3.66, 3.77, 20.03], [2.13, 4.97, 20.35], [2.72, 2.23, 20.33], [4.23, 4.14, 21.84], [0.53, 1.42, 21.66], [2.62, 0.35, 23.01], [2.1, 3.31, 23.21], [3.78, 4.22, 23.71], [1.3, 1.65, 23.43], [4.53, 2.49, 24.24], [0.26, 5.5, 24.19], [0.14, 10.65, 6.67], [4.69, 7.9, 6.67], [1.07, 9.16, 7.48], [3.75, 6.4, 7.48], [2.27, 7.63, 7.48], [2.56, 10.39, 7.48], [4.34, 6.5, 9.27], [0.49, 9.25, 9.27], [2.7, 8.37, 10.61], [2.14, 5.62, 10.61], [3.64, 6.85, 11.01], [1.2, 9.61, 11.01], [4.49, 10.56, 11.82], [0.35, 7.8, 11.82], [2.77, 6.73, 12.92], [2.07, 9.49, 12.92], [3.61, 10.45, 13.74], [1.23, 7.7, 13.74], [4.56, 8.93, 14.13], [0.27, 6.17, 14.13], [1.96, 8.06, 15.47], [2.88, 10.81, 15.47], [0.27, 9.95, 16.82], [4.56, 7.19, 16.82], [1.23, 8.42, 17.2], [3.61, 5.66, 17.2], [2.07, 6.63, 18.02], [2.77, 9.39, 18.02], [0.36, 8.29, 19.11], [4.48, 5.55, 19.16], [1.19, 6.5, 19.96], [3.61, 9.25, 19.83], [2.17, 10.5, 20.33], [2.71, 7.73, 20.33], [4.5, 9.62, 21.52], [0.52, 6.85, 21.71], [2.61, 5.97, 23.81], [2.06, 8.75, 22.98], [3.67, 9.8, 23.13], [1.09, 7.24, 23.51], [4.34, 8.28, 24.16], [0.11, 10.99, 24.05], [2.48, 0.07, 42.92], [3.81, 9.9, 43.73], [4.49, 5.66, 43.02], [0.59, 4.03, 43.6], [0.83, 7.28, 42.91], [3.24, 7.32, 42.79], [0.88, 1.35, 42.56], [3.32, 1.88, 42.73], [2.74, 4.99, 42.31], [1.84, 3.19, 42.28], [1.4, 9.77, 41.94], [4.44, 8.79, 42.18], [2.04, 6.73, 41.25], [0.24, 5.57, 41.14], [4.47, 1.44, 40.92], [3.6, 10.64, 41.19], [3.18, 3.01, 40.48], [0.8, 3.11, 40.46], [3.28, 8.22, 40.37], [0.81, 8.12, 40.19], [1.37, 0.69, 39.97], [1.98, 9.79, 39.88], [2.56, 5.57, 39.59], [4.35, 4.51, 39.54], [2.02, 2.29, 38.82], [3.88, 1.28, 38.83], [4.37, 8.01, 38.51], [0.09, 6.09, 38.34], [0.77, 9.69, 38.18], [3.17, 9.76, 38.08], [0.75, 3.75, 37.95], [3.19, 3.82, 37.85], [2.49, 7.42, 37.67], [1.95, 5.49, 37.53], [1.5, 1.14, 37.24], [4.43, 0.18, 37.22], [1.95, 9.01, 36.45], [0.05, 8.04, 36.43], [4.43, 3.69, 36.14], [3.89, 1.77, 36.0], [3.2, 5.36, 35.82], [0.79, 5.44, 35.72], [3.22, 10.44, 35.59], [0.78, 10.51, 35.49], [1.47, 3.09, 35.31], [2.02, 1.16, 35.17], [2.47, 7.84, 34.88], [4.37, 6.87, 34.85], [2.01, 4.68, 34.09], [3.91, 3.71, 34.07], [4.37, 10.39, 33.77], [0.07, 8.46, 33.64], [0.77, 1.04, 33.46], [3.17, 1.11, 33.35], [0.75, 6.11, 33.23], [3.19, 6.19, 33.12], [2.49, 9.78, 32.95], [1.95, 7.86, 32.81], [1.5, 3.51, 32.52], [4.43, 2.54, 32.49], [1.95, 0.36, 31.73], [0.05, 10.41, 31.7], [4.43, 6.06, 31.41], [3.89, 4.14, 31.27], [3.2, 7.73, 31.1], [0.79, 7.8, 30.99], [3.22, 1.79, 30.87], [0.79, 1.87, 30.81], [1.48, 5.47, 30.61], [2.01, 3.56, 30.46], [2.52, 10.23, 30.12], [4.38, 9.25, 30.08], [2.03, 7.09, 29.38], [3.9, 6.07, 29.37], [4.37, 1.72, 29.09], [0.22, 10.88, 29.04], [0.76, 3.37, 28.81], [3.14, 3.44, 28.57], [0.73, 8.42, 28.45], [3.21, 8.58, 28.3], [2.73, 0.97, 27.88], [1.91, 10.14, 27.97], [1.45, 5.89, 27.87], [4.39, 4.9, 27.78], [1.91, 2.73, 26.96], [0.09, 1.78, 27.06], [4.41, 8.42, 26.47], [3.77, 6.46, 26.6], [3.02, 9.87, 25.99], [0.54, 10.21, 26.53], [3.16, 4.06, 25.84], [0.73, 4.17, 26.29], [1.35, 7.61, 25.54], [1.93, 5.72, 25.87], [2.16, 1.51, 25.3], [4.03, 0.6, 25.75]], "relaxed_positions_A": [[0.14, 5.14, 6.67], [4.69, 2.39, 6.67], [1.07, 3.65, 7.48], [3.75, 0.89, 7.48], [2.27, 2.12, 7.48], [2.56, 4.88, 7.48], [4.34, 0.99, 9.27], [0.49, 3.74, 9.27], [2.7, 2.86, 10.61], [2.14, 0.11, 10.61], [3.64, 1.34, 11.01], [1.2, 4.09, 11.01], [4.49, 5.05, 11.82], [0.35, 2.29, 11.82], [2.77, 1.22, 12.92], [2.07, 3.98, 12.92], [3.61, 4.94, 13.74], [1.23, 2.19, 13.74], [4.56, 3.41, 14.13], [0.27, 0.66, 14.13], [1.96, 2.55, 15.47], [2.88, 5.3, 15.47], [0.27, 4.44, 16.82], [4.56, 1.68, 16.82], [1.23, 2.91, 17.2], [3.61, 0.15, 17.2], [2.07, 1.12, 18.02], [2.77, 3.88, 18.02], [0.35, 2.82, 19.15], [4.5, 0.05, 19.11], [1.19, 1.03, 19.95], [3.67, 3.78, 20.04], [2.13, 4.99, 20.34], [2.72, 2.24, 20.33], [4.23, 4.13, 21.83], [0.52, 1.41, 21.66], [2.62, 0.34, 23.0], [2.09, 3.31, 23.19], [3.78, 4.21, 23.73], [1.31, 1.64, 23.44], [4.54, 2.48, 24.24], [0.25, 5.49, 24.19], [0.14, 10.65, 6.67], [4.69, 7.9, 6.67], [1.07, 9.16, 7.48], [3.75, 6.4, 7.48], [2.27, 7.63, 7.48], [2.56, 10.39, 7.48], [4.34, 6.5, 9.27], [0.49, 9.25, 9.27], [2.7, 8.37, 10.61], [2.14, 5.62, 10.61], [3.64, 6.85, 11.01], [1.2, 9.61, 11.01], [4.49, 10.56, 11.82], [0.35, 7.8, 11.82], [2.77, 6.73, 12.92], [2.07, 9.49, 12.92], [3.61, 10.45, 13.74], [1.23, 7.7, 13.74], [4.56, 8.93, 14.13], [0.27, 6.17, 14.13], [1.96, 8.06, 15.47], [2.88, 10.81, 15.47], [0.27, 9.95, 16.82], [4.56, 7.19, 16.82], [1.23, 8.42, 17.2], [3.61, 5.66, 17.2], [2.07, 6.63, 18.02], [2.77, 9.39, 18.02], [0.36, 8.31, 19.11], [4.48, 5.56, 19.16], [1.18, 6.51, 19.96], [3.61, 9.26, 19.84], [2.17, 10.51, 20.33], [2.71, 7.74, 20.32], [4.5, 9.61, 21.53], [0.51, 6.85, 21.71], [2.6, 5.97, 23.81], [2.07, 8.74, 22.99], [3.67, 9.79, 23.15], [1.09, 7.23, 23.51], [4.34, 8.26, 24.18], [0.11, 10.98, 24.05], [2.48, 0.07, 42.93], [3.82, 9.91, 43.73], [4.49, 5.67, 43.02], [0.59, 4.04, 43.61], [0.83, 7.29, 42.91], [3.25, 7.33, 42.79], [0.89, 1.36, 42.57], [3.32, 1.89, 42.73], [2.74, 5.0, 42.32], [1.84, 3.2, 42.28], [1.4, 9.78, 41.94], [4.45, 8.8, 42.19], [2.04, 6.74, 41.25], [0.24, 5.58, 41.14], [4.47, 1.45, 40.93], [3.61, 10.64, 41.2], [3.19, 3.02, 40.48], [0.81, 3.12, 40.46], [3.28, 8.23, 40.37], [0.81, 8.12, 40.19], [1.37, 0.7, 39.98], [1.99, 9.8, 39.88], [2.56, 5.58, 39.6], [4.35, 4.51, 39.54], [2.02, 2.3, 38.83], [3.89, 1.29, 38.83], [4.38, 8.01, 38.51], [0.1, 6.1, 38.34], [0.78, 9.7, 38.19], [3.18, 9.77, 38.08], [0.76, 3.75, 37.96], [3.19, 3.83, 37.85], [2.5, 7.42, 37.67], [1.95, 5.5, 37.54], [1.5, 1.15, 37.24], [4.44, 0.18, 37.22], [1.96, 9.02, 36.46], [0.06, 8.05, 36.43], [4.44, 3.7, 36.14], [3.9, 1.77, 36.0], [3.2, 5.37, 35.83], [0.8, 5.44, 35.72], [3.22, 10.45, 35.6], [0.78, 10.52, 35.49], [1.48, 3.09, 35.31], [2.02, 1.17, 35.17], [2.48, 7.85, 34.88], [4.38, 6.88, 34.86], [2.02, 4.69, 34.09], [3.92, 3.72, 34.07], [4.38, 10.4, 33.78], [0.08, 8.47, 33.64], [0.78, 1.04, 33.46], [3.18, 1.12, 33.36], [0.76, 6.12, 33.23], [3.19, 6.19, 33.13], [2.5, 9.79, 32.95], [1.95, 7.87, 32.81], [1.5, 3.52, 32.52], [4.44, 2.55, 32.5], [1.96, 0.36, 31.73], [0.06, 10.41, 31.71], [4.44, 6.07, 31.42], [3.9, 4.14, 31.28], [3.2, 7.74, 31.1], [0.8, 7.81, 31.0], [3.22, 1.79, 30.87], [0.79, 1.87, 30.8], [1.49, 5.48, 30.61], [2.01, 3.56, 30.48], [2.52, 10.22, 30.12], [4.39, 9.26, 30.1], [2.03, 7.11, 29.39], [3.92, 6.1, 29.38], [4.38, 1.72, 29.1], [0.22, 10.88, 29.03], [0.76, 3.37, 28.82], [3.14, 3.45, 28.56], [0.74, 8.42, 28.45], [3.21, 8.58, 28.29], [2.72, 0.98, 27.88], [1.91, 10.14, 27.97], [1.48, 5.88, 27.89], [4.41, 4.91, 27.83], [1.91, 2.73, 26.95], [0.09, 1.79, 27.06], [4.4, 8.41, 26.47], [3.79, 6.44, 26.6], [3.02, 9.87, 25.98], [0.53, 10.21, 26.53], [3.14, 4.05, 25.78], [0.72, 4.19, 26.31], [1.36, 7.62, 25.55], [1.94, 5.73, 25.88], [2.16, 1.51, 25.3], [4.04, 0.6, 25.76]], "largest_force_eV_per_A": 0.056}, "notes_on_the_results": {"warnings": ["In the slab of HfO₂, the elements' potentials have shifted from the bulk's by amounts that differ by 0.30 eV, and their mean places its edges."]}, "run_times": ["structure search with the learned potential PET-MAD and D3 (180 atoms): 648 s on 16 vCPUs (AMD EPYC).", "r²SCAN+rVV10 potentials and edges of a bulk crystal in our DFT code, 2 runs (14 to 24 atoms): 9 to 12 s each on 16 vCPUs (Intel Xeon).", "HSE06 band edges of a bulk crystal in our DFT code (14 atoms): 10 s on 16 vCPUs (AMD EPYC).", "HSE06 band edges of a bulk crystal in our DFT code (24 atoms): 25 s on 60 vCPUs (AMD EPYC).", "r²SCAN+rVV10 relaxation of a slab in our DFT code, 3 runs (84 to 180 atoms): 46 to 662 s each on 16 vCPUs (AMD EPYC).", "r²SCAN+rVV10 single point of a slab in our DFT code, 3 runs (84 to 180 atoms): 49 to 576 s each on 16 vCPUs (AMD EPYC, Intel Xeon)."]}